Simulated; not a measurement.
{"series": "Ordered monolayers: R–NH₂ → RNH₂*; bare Ni(111); 4.81 molecules per nm²", "what_changes": "the tail", "about": "These values are gathered from the members' own records, and the series may have further members that aren't given here. A pair of members is compared in the methods that have both. The methods disagree on it if two put it in opposite orders, each by more than any stated margin, and it's otherwise too close to tell if one is within that margin. Signs are counted likewise. A percentage is null where the mean size is within the margin. Agreement between methods doesn't show that they're right.", "quantities": [{"quantity": "the energy of the equation, per molecule, in eV", "methods_and_checks": ["Plane-wave PAW DFT in VASP 6.6.1, at 0 K with no vibrations. rev-vdW-DF2 relaxed the structures, and r²SCAN+rVV10, optB88-vdW and BEEF-vdW are single points on those. These calculations missed our marks against measured monolayers, as their changes of work function are off by 69 to 87%, mostly too negative, and their energies are unchecked. A second, harder search of 55 random layers found a packing over 0.1 eV lower for 3 of them, by up to 0.3 eV (16%). It moved their changes of work function, which depend strongly on the packing, by about 0.14 eV (12%) on average, and by up to 1.6 eV."], "members": [{"member": "R = butyl", "rev-vdW-DF2": -1.1, "r²SCAN+rVV10": -1.17, "optB88-vdW": -1.23, "BEEF-vdW": -0.7}, {"member": "R = phenyl", "note": "This layer is overcrowded: in rev-vdW-DF2 that of 3.85 per nm², at -1.33 eV a molecule, is lower even per area. Not every molecule has a bond to the face, going by distances. A ring has leant over, and binds the metal through its own carbons, so its values are unlike an upright layer's, which in BEEF-vdW is often the lower.", "rev-vdW-DF2": -1.01, "r²SCAN+rVV10": -1.11, "optB88-vdW": -0.99, "BEEF-vdW": -0.22}, {"member": "R = octyl", "rev-vdW-DF2": -1.43, "r²SCAN+rVV10": -1.51, "optB88-vdW": -1.71, "BEEF-vdW": -0.95}, {"member": "R = dodecyl", "rev-vdW-DF2": -1.75, "r²SCAN+rVV10": -1.81, "optB88-vdW": -2.17, "BEEF-vdW": -1.25}, {"member": "R = octadecyl", "rev-vdW-DF2": -2.25, "r²SCAN+rVV10": -2.35, "optB88-vdW": -2.88, "BEEF-vdW": -1.5}], "agreement": {"margin": 0.1, "all methods": {"on_each_member's_sign": {"agree": 5, "disagree": 0}, "on_each_pair's_order": {"agree": 9, "disagree": 0, "too_close_to_tell": 1}}, "r²SCAN+rVV10 against rev-vdW-DF2": {"on_each_member's_sign": {"agree": 5, "disagree": 0}, "on_each_pair's_order": {"agree": 9, "disagree": 0, "too_close_to_tell": 1}, "mean_difference": -0.082, "mean_absolute_difference_as_percent_of_the_mean_size": 5.4, "mean_absolute_difference_in_changes_between_members_as_percent_of_their_mean_size": 3.5}, "optB88-vdW against rev-vdW-DF2": {"on_each_member's_sign": {"agree": 5, "disagree": 0}, "on_each_pair's_order": {"agree": 9, "disagree": 0, "too_close_to_tell": 1}, "mean_difference": -0.288, "mean_absolute_difference_as_percent_of_the_mean_size": 19.6, "mean_absolute_difference_in_changes_between_members_as_percent_of_their_mean_size": 50.8}, "BEEF-vdW against rev-vdW-DF2": {"on_each_member's_sign": {"agree": 5, "disagree": 0}, "on_each_pair's_order": {"agree": 9, "disagree": 0, "too_close_to_tell": 1}, "mean_difference": 0.584, "mean_absolute_difference_as_percent_of_the_mean_size": 38.7, "mean_absolute_difference_in_changes_between_members_as_percent_of_their_mean_size": 33.5}}}, {"quantity": "the change of work function, in eV", "methods_and_checks": ["Plane-wave PAW DFT in VASP 6.6.1, at 0 K with no vibrations. rev-vdW-DF2 relaxed the structures, and r²SCAN+rVV10, optB88-vdW and BEEF-vdW are single points on those. These calculations missed our marks against measured monolayers, as their changes of work function are off by 69 to 87%, mostly too negative, and their energies are unchecked. A second, harder search of 55 random layers found a packing over 0.1 eV lower for 3 of them, by up to 0.3 eV (16%). It moved their changes of work function, which depend strongly on the packing, by about 0.14 eV (12%) on average, and by up to 1.6 eV."], "members": [{"member": "R = butyl", "rev-vdW-DF2": -3.15, "r²SCAN+rVV10": -3.06, "optB88-vdW": -3.14, "BEEF-vdW": -3.06}, {"member": "R = phenyl", "note": "This layer is overcrowded: in rev-vdW-DF2 that of 3.85 per nm², at -1.33 eV a molecule, is lower even per area. Not every molecule has a bond to the face, going by distances. A ring has leant over, and binds the metal through its own carbons, so its values are unlike an upright layer's, which in BEEF-vdW is often the lower.", "rev-vdW-DF2": -3.0, "r²SCAN+rVV10": -2.86, "optB88-vdW": -2.96, "BEEF-vdW": -2.86}, {"member": "R = octyl", "rev-vdW-DF2": -3.14, "r²SCAN+rVV10": -3.02, "optB88-vdW": -3.1, "BEEF-vdW": -3.06}, {"member": "R = dodecyl", "rev-vdW-DF2": -3.15, "r²SCAN+rVV10": -3.04, "optB88-vdW": -3.15, "BEEF-vdW": -3.07}, {"member": "R = octadecyl", "rev-vdW-DF2": -3.15, "r²SCAN+rVV10": -3.05, "optB88-vdW": -3.1, "BEEF-vdW": -3.06}], "agreement": {"margin": 0.3, "all methods": {"on_each_member's_sign": {"agree": 5, "disagree": 0}, "on_each_pair's_order": {"agree": 0, "disagree": 0, "too_close_to_tell": 10}}, "r²SCAN+rVV10 against rev-vdW-DF2": {"on_each_member's_sign": {"agree": 5, "disagree": 0}, "on_each_pair's_order": {"agree": 0, "disagree": 0, "too_close_to_tell": 10}, "mean_difference": 0.112, "mean_absolute_difference_as_percent_of_the_mean_size": 3.6, "mean_absolute_difference_in_changes_between_members_as_percent_of_their_mean_size": null}, "optB88-vdW against rev-vdW-DF2": {"on_each_member's_sign": {"agree": 5, "disagree": 0}, "on_each_pair's_order": {"agree": 0, "disagree": 0, "too_close_to_tell": 10}, "mean_difference": 0.028, "mean_absolute_difference_as_percent_of_the_mean_size": 0.9, "mean_absolute_difference_in_changes_between_members_as_percent_of_their_mean_size": null}, "BEEF-vdW against rev-vdW-DF2": {"on_each_member's_sign": {"agree": 5, "disagree": 0}, "on_each_pair's_order": {"agree": 0, "disagree": 0, "too_close_to_tell": 10}, "mean_difference": 0.096, "mean_absolute_difference_as_percent_of_the_mean_size": 3.1, "mean_absolute_difference_in_changes_between_members_as_percent_of_their_mean_size": null}}}]}